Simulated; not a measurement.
{"formula": "Fr2KAt3", "space_group": "P-3m1", "property": "relaxed structure and formation energy", "method": {"name": "r²SCAN+rVV10", "program": "our DFT code", "known_error": "On compounds with a large volume per atom in our tests, it missed measured formation enthalpies by 0.06 eV per atom and volumes by 1.7% on average."}, "notes": ["A learned potential took the relaxation's first steps, and DFT finished it. No distortion of lower symmetry was looked for, except any that an order of spins or orbitals brings, so the crystal may be unstable against one.", "The values with spin–orbit coupling rest on a further run, with no atom moved. All the others leave it out. In our tests on six compounds, our DFT code and VASP differed by 0.01 eV per atom on average in the coupling's effect on the formation energy.", "The hull is built from a list of measured and predicted phases of these elements, in the same method. Most of those were relaxed by a learned potential and then loosely by DFT, which in a few left the potential's cell as it was.", "A label such as At1 counts that element's sites, in the structure's order.", "Our list of phases has no other structure of this formula, so none was compared.", "Nearly all the compounds of At and Fr from which the hull is built are copies of like elements' compounds, so a missing competing phase is likelier than usual.", "Spin–orbit coupling, left out unless a result names it, is strong in At. In our r²SCAN tests it raised four astatides' formation energies by 0.2 eV per At atom, lowered KAtF₄'s by as much, and narrowed the astatides' gaps by up to 0.9 eV.", "Astatine and francium have no stable isotopes, so this crystal is radioactive.", "The gap in r²SCAN+rVV10 is typically 20 to 30% too narrow, by our tests.", "With spin–orbit coupling a gap in r²SCAN+rVV10 is usually too narrow, so it needn't be nearer the real one than the gap without."], "values": {"formation_energy_eV_per_atom": -1.489, "energy_above_hull_meV_per_atom": 46, "band_gap_eV": 3.31, "gap_is_direct": true, "least_direct_gap_eV": 3.31, "density_g_per_cm3": 5.4, "volume_Å3_per_atom": 57.15, "magnetic_order": "none", "formation_energy_with_spin_orbit_eV_per_atom": -1.387, "band_gap_with_spin_orbit_eV": 2.48, "least_direct_gap_with_spin_orbit_eV": 2.48, "dimensions_of_bonding": 3, "is_polar": false, "nearest_neighbours_Å": {"K–At": 3.65, "Fr–At": 3.96}, "neighbours": {"Fr": "6 At (3 at 3.96 and 3 at 3.97 Å) [FrAt₆ octahedron, angles 86 to 94°]", "K": "6 At at 3.65 Å [KAt₆ octahedron, angles 85 to 95°]", "At1": "6 Fr at 3.96 Å", "At2": "3 K at 3.65 Å and 3 Fr at 3.97 Å"}, "lowest_mixture_of_other_formulas": [{"formula": "FrAt", "space_group": "Pm-3m", "share_of_atoms": 0.667, "formation_energy_eV_per_atom": -1.557, "structure_is_by_analogy": true}, {"formula": "KAt", "space_group": "Fm-3m", "share_of_atoms": 0.333, "formation_energy_eV_per_atom": -1.491, "structure_is_by_analogy": true}], "energy_above_that_mixture_meV_per_atom": 46}, "structure": {"cell": {"a": 5.399, "c": 13.586}, "sites": [["Fr", "2d", "1/3", "2/3", 0.32], ["K", "1a", 0, 0, 0], ["At", "1b", 0, 0, 0.5], ["At", "2d", "1/3", "2/3", 0.8605]], "relaxed_in": "r²SCAN+rVV10", "before_relaxation": {"source": "a guess, made by putting other elements into another crystal's structure, with its cell estimated from like compounds, by learned potentials and a fit to DFT's volumes", "space_group": "P-3m1", "cell": {"a": 5.528, "c": 13.632}, "sites": [["Fr", "2d", "1/3", "2/3", 0.3217], ["K", "1a", 0, 0, 0], ["At", "1b", 0, 0, 0.5], ["At", "2d", "1/3", "2/3", 0.8634]]}}, "notes_on_the_results": {"notes": ["The formation energy is relative to bcc Fr (a calculated form, as the solid has never been made), bcc K and solid At₂ (a calculated form, as the solid has never been made).", "The relaxed crystal is itself among the listed phases, one built by analogy with a form of Cs₂KI₃.", "No moments survive from a start with parallel spins.", "The band gap is direct, at Γ."]}, "run_times": {"relaxation_and_ground_state": ["The learned potential PET-MAD, first guess at the structure, which DFT may not use (6 atoms): 9 s on 4 vCPUs (Intel Xeon).", "Our DFT code, r²SCAN+rVV10 single point, 2 runs (6 atoms, 36 k-points): 18 s and 50 s (spin-polarised) on 4 vCPUs (Intel Xeon).", "Our DFT code, r²SCAN+rVV10 relaxation (6 atoms, 36 k-points, 28 steps): 7.1 min on 4 vCPUs (Intel Xeon).", "Our DFT code, r²SCAN+rVV10 relaxation (6 atoms, 144 k-points, 5 steps): 45 s on 16 vCPUs (Intel Xeon).", "Our DFT code, r²SCAN+rVV10 single point with band energies, 2 runs (6 atoms, 36 k-points): 23 s (bands at 4 k-points) and 37 s (bands at 48 k-points) on 4 vCPUs (Intel Xeon).", "Our DFT code, r²SCAN+rVV10+SOC single point with band energies, 2 runs (6 atoms, 36 k-points): 39 s (bands at 7 k-points) and 2.7 min (with a search for the band edges over many further k-points) on 16 vCPUs (Intel Xeon).", "Together these used 1.7 vCPU-hours."]}}